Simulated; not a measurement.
{"material": "R-3 Ba₂BiSbO₆(10-14) on P-4m2 CdZnTe₂(112) [zincblende (110)]", "family": "junctions of semiconductors and insulators", "design": {"substrate": "CdZnTe2", "film": "Ba2BiSbO6", "fit": 1}, "method": "One abrupt interface between two stoichiometric slabs in vacuum, at 0 K, with the film strained to the substrate. Indices are on the axes of each space group's standard setting. Each crystal was relaxed beforehand in r²SCAN+rVV10 in VASP. The learned potential PET-MAD ranked its faces and endings, and with D3 chose the arrangement, and but for magnetic metals and some other magnets set the film's thinning and inner displacements and each slab's far face, which DFT holds as they are. r²SCAN+rVV10 in our DFT code (PAW, 480 eV, dipole correction) relaxed up to 6 Å on each side of the interface, and the same atoms of each slab alone, for up to three pairs of endings. The values are those of the pair with the highest work of separation less the cost of its two cuts, which is the potential's less what the bare slabs gain in DFT. Band edges are those of the unstrained bulk crystals in HSE06, plus any spin–orbit shift, lined up by the atoms' potentials in each slab's middle, and followed to the interface along any field there. The spin–orbit shifts of Ba₂BiSbO₆ are HSE06's own, on that build. They're how far the whole zone's edges move, against the mean potential, when the coupling is turned on. The spin–orbit shifts of CdZnTe₂ are from r²SCAN in VASP.", "check_against_measurements": {"summary": "The valence offsets were compared with published measurements on 103 pairs, whatever face was measured, and the conduction offsets on 40, many of them derived from measured gaps. They were 0.91 and 0.93 eV off (root mean square). Half of the valence offsets were within 0.38 eV, but 19 missed by over 1 eV, and the worst by 3.9 eV. Sorted afterwards, those with a face that is said to be made neutral by a partly filled plane, or with a warning of a field, did no better than predicting no change, and those with a gap of over 6 eV were about 1.2 eV off. The work and the dipole are unchecked. About a fifth of the library was added after this comparison: most of its magnets, ordered alloys and semimetals, every crystal of over 24 atoms, and those with Pr, Nd or a noble gas.", "properties": {"valence offset": {"bar": "missed, with a mean error in a change of 0.92 eV, against a bar of 0.35 and 1.76 for predicting no change", "least_change_taken_as_resolved": "0.95 eV"}, "conduction offset": {"bar": "missed, with a mean error in a change of 0.70 eV, against a bar of 0.35 and 1.42 for predicting no change", "least_change_taken_as_resolved": "0.95 eV"}}}, "warnings": ["CdZnTe₂ is a small ordered cell, which stands for a crystal whose mixed atoms are usually disordered. Its gap and band edges may differ from a random one's by a few tenths of an eV.", "Nothing tests how far the two crystals would react in time, or whether this interface could be grown. Other faces, endings or oxygen contents can give very different values."], "caution": "Some of these results are doubtful; see the notes after them.", "substrate": {"formula": "CdZnTe2", "space_group": "P-4m2", "lattice_lengths_A": [4.431, 4.431, 6.381], "face": "(112)", "cells_in_the_ending": 1, "outer_planes_before_relaxing": "CdZnTe₂, CdZnTe₂ at 2.3 Å", "on_the_relaxed_bare_face": "each element's outermost atom lies at a depth of 0.0 Å for Te, 0.9 Å for Cd and 0.9 Å for Zn", "hse06_gap_eV": 1.53, "r2scan_rvv10_gap_without_spin_orbit_coupling_eV": 1.36, "spin_orbit_coupling_included": true, "bare_ionisation_energy_eV": 5.37, "bare_electron_affinity_eV": 3.84}, "film": {"formula": "Ba2BiSbO6", "space_group": "R-3", "lattice_lengths_A": [6.066, 6.066, 14.669], "face": "(10-14)", "cells_in_the_ending": 1, "outer_planes_before_relaxing": "O₂, Ba₂BiSbO₂ at 1.5 Å, O₃ at 2.9 Å (the cut goes through a plane of O₄, and leaves it partly filled, with O₂)", "on_the_relaxed_bare_face": "each element's outermost atom lies at a depth of 0.0 Å for O, 0.9 Å for Bi, 0.9 Å for Ba and 1.2 Å for Sb", "note": "The lattice lengths are the unstrained crystal's, and the bare levels the strained film's.", "hse06_gap_eV": 2.59, "r2scan_rvv10_gap_without_spin_orbit_coupling_eV": 2.34, "spin_orbit_coupling_included": true, "bare_ionisation_energy_eV": 5.57, "bare_electron_affinity_eV": 2.98}, "fit": "1 cell of Ba₂BiSbO₆(10-14) on 1 of CdZnTe₂(112), with [1-210] along [1-10], in 56.0 Å² and 100 atoms; the film is strained by +4.7% and +3.3% in the plane and −3.0% along its normal", "values": {"valence_offset_eV": -1.3, "conduction_offset_eV": -0.24, "work_of_separation_J_per_m2": 0.53, "shortest_distance_across_A": 1.96, "interface_dipole_eV": -1.1, "alignment": "staggered (type II), with the lower conduction edge in Ba₂BiSbO₆ and the higher valence edge in CdZnTe₂"}, "standard_errors": {}, "definitions": {"valence_offset_eV": "The film's valence edge less the substrate's.", "conduction_offset_eV": "The film's conduction edge less the substrate's.", "work_of_separation_J_per_m2": "The energy to part the interface into two relaxed slabs, with the film still strained.", "shortest_distance_across_A": "The shortest distance between an atom of the substrate and one of the film.", "interface_dipole_eV": "How far joining raises the film's levels against the substrate's, from where a common vacuum level puts them."}, "search": ["the learned potential PET-MAD, with D3's dispersion, relaxed 64 placings of 2 pairs of endings, and has a work of separation of 0.59 J/m² for this one", "CdZnTe₂ ends, before relaxing and in one cell of its face, in CdZnTe₂, CdZnTe₂ at 2.3 Å", "Ba₂BiSbO₆ ends, before relaxing and in one cell of its face, in O₂, Ba₂BiSbO₂ at 1.5 Å, O₃ at 2.9 Å (the cut goes through a plane of O₄, and leaves it partly filled, with O₂)", "CdZnTe₂'s indices are on its ordered cell's axes, and its (112) is the (110) face of its parent zincblende"], "other_endings": ["in the same DFT with Ba₂BiSbO₆ ending in O₂, Ba₂BiSbO₂ at 1.7 Å (the cut goes through a plane of O₃, and leaves it partly filled, with O₂), which ranks 0.11 J/m² behind: valence offset −1.29 eV, conduction offset −0.23 eV, dipole −0.85 eV and work of separation 0.55 J/m², with a bare ionisation energy of 5.81 eV for Ba₂BiSbO₆ and O–Zn nearest across (its joined cell's furthest atom, of O, moved 1.06 Å)"], "bonding": "shortest distance across 1.96 Å (O–Zn, the film's atom first); contacts within 1.17 times their covalent radii and 0.7 Å of both atoms' shortest: O–Zn 1.8 per nm² at 1.96 Å, O–Cd 1.8 per nm² at 2.33 Å, Ba–Te 3.6 per nm² at 3.53–3.60 Å", "structure": {"cell_A": [[6.266, 0.0, 0.0], [0.0, 8.943, 0.0], [0.0, 0.0, 53.76]], "symbols": "Te Cd Zn Te Te Cd Zn Te Te Cd Zn Te Te Cd Zn Te Te Cd Zn Te Te Cd Zn Te Te Cd Zn Te Te Cd Zn Te Te Cd Zn Te Te Cd Zn Te O O O Ba Bi Sb Ba O O O O O O Ba Bi Sb Ba O O O O O O Ba Bi Sb Ba O O O O O O Ba Bi Sb Ba O O O O O O Ba Bi Sb Ba O O O O O O Ba Bi Sb Ba O O O", "substrate_atoms": 40, "positions_from_the_learned_potential_A": [[1.54, 8.49, 7.45], [2.68, 1.92, 8.26], [2.69, 6.33, 8.3], [1.32, 4.25, 7.61], [4.73, 6.3, 9.89], [0.09, 8.62, 9.85], [0.02, 4.15, 9.89], [4.75, 2.0, 10.09], [1.56, 4.1, 12.07], [3.13, 6.42, 12.19], [3.13, 1.95, 12.19], [1.57, 8.75, 12.28], [4.7, 1.9, 14.33], [0.0, 4.23, 14.42], [0.0, 8.7, 14.42], [4.7, 6.56, 14.52], [1.57, 8.65, 16.57], [3.13, 2.03, 16.66], [3.13, 6.5, 16.66], [1.57, 4.36, 16.75], [4.7, 6.45, 18.8], [0.0, 8.78, 18.89], [0.0, 4.31, 18.89], [4.7, 2.17, 18.99], [1.57, 4.26, 21.04], [3.13, 6.59, 21.13], [3.13, 2.11, 21.13], [1.57, 8.92, 21.22], [4.71, 2.01, 23.24], [6.16, 4.39, 23.32], [0.1, 8.87, 23.45], [4.72, 6.79, 23.42], [1.47, 8.78, 25.73], [3.1, 2.13, 25.52], [3.11, 6.67, 25.51], [1.64, 4.51, 25.49], [4.57, 6.29, 27.67], [5.4, 8.9, 27.71], [0.35, 4.52, 27.71], [4.74, 2.62, 27.75], [2.53, 0.03, 46.31], [5.03, 4.5, 46.3], [0.5, 2.51, 45.12], [3.59, 2.31, 45.38], [0.7, 0.03, 45.46], [0.26, 4.53, 45.13], [3.7, 6.79, 45.36], [0.3, 6.58, 45.11], [2.17, 4.62, 44.6], [4.52, 0.17, 43.96], [5.49, 4.5, 43.46], [1.57, 8.91, 43.49], [3.54, 6.96, 42.39], [0.19, 6.85, 42.36], [3.39, 4.51, 42.38], [3.34, 0.07, 42.42], [0.26, 2.22, 42.37], [3.11, 2.13, 42.39], [4.93, 0.31, 41.19], [1.44, 4.68, 41.05], [2.11, 8.83, 40.83], [4.89, 4.26, 40.69], [0.5, 2.47, 39.47], [3.33, 2.21, 39.5], [0.21, 0.03, 39.48], [0.21, 4.5, 39.48], [3.36, 6.78, 39.46], [6.18, 6.53, 39.49], [1.8, 4.74, 38.27], [4.57, 0.17, 38.13], [5.24, 4.32, 37.91], [1.75, 8.69, 37.78], [3.63, 6.9, 36.56], [0.2, 6.65, 36.59], [3.34, 4.46, 36.57], [3.34, 8.93, 36.57], [0.22, 2.27, 36.55], [3.04, 2.02, 36.58], [4.93, 0.23, 35.36], [1.44, 4.6, 35.22], [2.11, 8.75, 35.0], [4.89, 4.18, 34.86], [0.45, 2.38, 33.63], [3.29, 2.27, 33.67], [0.16, 8.9, 33.71], [0.2, 4.42, 33.63], [3.33, 6.55, 33.71], [0.01, 6.47, 33.67], [1.89, 4.54, 32.4], [4.3, 8.89, 32.66], [5.26, 4.34, 32.07], [1.44, 8.76, 31.57], [3.25, 6.84, 30.97], [6.25, 6.61, 30.81], [3.02, 4.57, 30.48], [3.33, 8.89, 30.99], [0.18, 2.22, 30.79], [3.03, 1.9, 30.95], [4.99, 8.9, 29.97], [1.13, 4.54, 29.48]], "relaxed_positions_A": [[1.54, 8.49, 7.45], [2.68, 1.92, 8.26], [2.69, 6.33, 8.3], [1.32, 4.25, 7.61], [4.73, 6.3, 9.89], [0.09, 8.62, 9.85], [0.02, 4.15, 9.89], [4.75, 2.0, 10.09], [1.56, 4.1, 12.07], [3.13, 6.42, 12.19], [3.13, 1.95, 12.19], [1.57, 8.75, 12.28], [4.7, 1.9, 14.33], [0.0, 4.23, 14.42], [0.0, 8.7, 14.42], [4.7, 6.56, 14.52], [1.57, 8.65, 16.57], [3.13, 2.03, 16.66], [3.13, 6.5, 16.66], [1.57, 4.36, 16.75], [4.7, 6.45, 18.8], [0.0, 8.78, 18.89], [0.0, 4.31, 18.89], [4.7, 2.17, 18.99], [1.57, 4.26, 21.04], [3.13, 6.59, 21.13], [3.13, 2.11, 21.13], [1.57, 8.92, 21.22], [4.7, 1.99, 23.25], [6.14, 4.38, 23.3], [0.12, 8.87, 23.45], [4.73, 6.78, 23.42], [1.46, 8.77, 25.76], [3.07, 2.13, 25.51], [3.1, 6.66, 25.48], [1.62, 4.51, 25.48], [4.53, 6.28, 27.68], [5.37, 8.9, 27.69], [0.32, 4.52, 27.71], [4.7, 2.62, 27.77], [2.57, 0.03, 46.32], [5.07, 4.49, 46.3], [0.54, 2.51, 45.12], [3.63, 2.3, 45.38], [0.74, 0.03, 45.46], [0.3, 4.53, 45.13], [3.74, 6.79, 45.36], [0.34, 6.58, 45.11], [2.21, 4.62, 44.6], [4.56, 0.17, 43.96], [5.53, 4.5, 43.46], [1.61, 8.91, 43.49], [3.58, 6.96, 42.39], [0.23, 6.84, 42.36], [3.43, 4.51, 42.38], [3.38, 0.07, 42.42], [0.3, 2.22, 42.37], [3.15, 2.13, 42.4], [4.97, 0.31, 41.19], [1.48, 4.68, 41.05], [2.15, 8.83, 40.83], [4.93, 4.25, 40.69], [0.54, 2.46, 39.47], [3.37, 2.21, 39.5], [0.25, 0.03, 39.48], [0.25, 4.5, 39.48], [3.4, 6.78, 39.46], [6.22, 6.53, 39.49], [1.84, 4.74, 38.27], [4.61, 0.17, 38.14], [5.28, 4.32, 37.92], [1.79, 8.69, 37.78], [3.68, 6.9, 36.56], [0.24, 6.64, 36.59], [3.38, 4.46, 36.57], [3.38, 8.93, 36.57], [0.26, 2.27, 36.55], [3.09, 2.02, 36.58], [4.97, 0.23, 35.36], [1.48, 4.6, 35.22], [2.15, 8.75, 35.0], [4.93, 4.18, 34.86], [0.48, 2.38, 33.65], [3.33, 2.28, 33.66], [0.19, 8.89, 33.7], [0.24, 4.42, 33.62], [3.35, 6.55, 33.71], [0.05, 6.48, 33.69], [1.9, 4.55, 32.39], [4.35, 8.87, 32.69], [5.29, 4.34, 32.08], [1.49, 8.73, 31.6], [3.3, 6.83, 30.99], [6.29, 6.62, 30.81], [3.04, 4.61, 30.43], [3.38, 8.88, 31.02], [0.23, 2.22, 30.78], [3.06, 1.87, 30.98], [5.02, 8.9, 30.0], [1.15, 4.56, 29.49]], "largest_force_eV_per_A": 0.044}, "notes_on_the_results": {"warnings": ["In the slab of Ba₂BiSbO₆, the elements' potentials have shifted from the bulk's by amounts that differ by 0.33 eV, and their mean places its edges.", "Ba₂BiSbO₆'s bare levels, and so the dipole, are those of its partly filled plane, and may be far from a real surface's. So may the line-up, where the crystals hardly bond.", "The comparison with measurements had no search of the whole zone, and took every spin–orbit shift from r²SCAN, so it doesn't test how the edges of Ba₂BiSbO₆ are found here."]}, "run_times": ["structure search with the learned potential PET-MAD and D3 (100 atoms): 619 s on 16 vCPUs (AMD EPYC).", "r²SCAN+rVV10 potentials and edges of a bulk crystal in our DFT code, 2 runs (4 to 10 atoms): 5 s each on 16 vCPUs (AMD EPYC).", "HSE06 band edges of a bulk crystal in our DFT code, 2 runs (4 to 10 atoms): 8 to 11 s each on 16 vCPUs (AMD EPYC, Intel Xeon).", "r²SCAN+rVV10 relaxation of a slab in our DFT code, 5 runs (40 to 100 atoms): 32 to 428 s each on 16 vCPUs (AMD EPYC).", "r²SCAN+rVV10 single point of a slab in our DFT code, 5 runs (40 to 100 atoms): 39 to 187 s each on 16 vCPUs (AMD EPYC, Intel Xeon).", "HSE06 band edges of CdZnTe₂, at listed points and over the zone, in our DFT code (4 atoms): 14 s on 16 vCPUs (Intel Xeon).", "HSE06 band edges of Ba₂BiSbO₆, at listed points and over the zone, in our DFT code (10 atoms): 13 s on 16 vCPUs (AMD EPYC).", "HSE06 band edges of Ba₂BiSbO₆ over the zone, without and with spin–orbit coupling, each started from r²SCAN, in our DFT code (10 atoms): 150 s on 16 vCPUs (Intel Xeon)."]}